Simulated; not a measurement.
{"material": "Fm-3m SnTe(100) on Pbcn AlTaO₄(001)", "family": "junctions of semiconductors and insulators", "design": {"substrate": "AlTaO4", "film": "SnTe", "fit": 1}, "method": "One abrupt interface between two stoichiometric slabs in vacuum, at 0 K, with the film strained to the substrate. Indices are on the axes of each space group's standard setting. Each crystal was relaxed beforehand in r²SCAN+rVV10 in VASP. The learned potential PET-MAD ranked its faces and endings, and with D3 chose the arrangement, and but for magnetic metals and some other magnets set the film's thinning and inner displacements and each slab's far face, which DFT holds as they are. r²SCAN+rVV10 in our DFT code (PAW, 480 eV, dipole correction) relaxed up to 6 Å on each side of the interface, and the same atoms of each slab alone, for up to three pairs of endings. The values are those of the pair with the highest work of separation less the cost of its two cuts, which is the potential's less what the bare slabs gain in DFT. Band edges are those of the unstrained bulk crystals in HSE06, plus any spin–orbit shift, lined up by the atoms' potentials in each slab's middle, and followed to the interface along any field there. The spin–orbit shifts of SnTe are HSE06's own, on that build. They're how far the whole zone's edges move, against the mean potential, when the coupling is turned on. The spin–orbit shifts of AlTaO₄ are from r²SCAN in VASP.", "check_against_measurements": {"summary": "The valence offsets were compared with published measurements on 103 pairs, whatever face was measured, and the conduction offsets on 40, many of them derived from measured gaps. They were 0.91 and 0.93 eV off (root mean square). Half of the valence offsets were within 0.38 eV, but 19 missed by over 1 eV, and the worst by 3.9 eV. Sorted afterwards, those with a face that is said to be made neutral by a partly filled plane, or with a warning of a field, did no better than predicting no change, and those with a gap of over 6 eV were about 1.2 eV off. The work and the dipole are unchecked. About a fifth of the library was added after this comparison: most of its magnets, ordered alloys and semimetals, every crystal of over 24 atoms, and those with Pr, Nd or a noble gas.", "properties": {"valence offset": {"bar": "missed, with a mean error in a change of 0.92 eV, against a bar of 0.35 and 1.76 for predicting no change", "least_change_taken_as_resolved": "0.95 eV"}, "conduction offset": {"bar": "missed, with a mean error in a change of 0.70 eV, against a bar of 0.35 and 1.42 for predicting no change", "least_change_taken_as_resolved": "0.95 eV"}}}, "known_limit": "Our DFT code often warns that a k-mesh, which is shifted off Γ, lacks the crystal's symmetry. For 107 bulk crystals with that warning, the HSE06 gaps were within 0.1 eV of VASP's. Its effect on the slabs is untested.", "warnings": ["Nothing tests how far the two crystals would react in time, or whether this interface could be grown. Other faces, endings or oxygen contents can give very different values."], "caution": "Some of these results are doubtful; see the notes after them.", "substrate": {"formula": "AlTaO4", "space_group": "Pbcn", "lattice_lengths_A": [4.462, 11.259, 4.749], "face": "(001)", "cells_in_the_ending": 1, "outer_planes_before_relaxing": "O₄, Al₂Ta₂ at 0.8 Å, O₄ at 1.6 Å, O₄ at 2.4 Å", "on_the_relaxed_bare_face": "each element's outermost atom lies at a depth of 0.0 Å for O, 0.9 Å for Al and 1.0 Å for Ta", "hse06_gap_eV": 4.95, "r2scan_rvv10_gap_without_spin_orbit_coupling_eV": 3.94, "spin_orbit_coupling_included": true, "bare_ionisation_energy_eV": 8.97, "bare_electron_affinity_eV": 4.02}, "film": {"formula": "SnTe", "space_group": "Fm-3m", "lattice_lengths_A": [6.337, 6.337, 6.337], "face": "(100)", "cells_in_the_ending": 1, "outer_planes_before_relaxing": "SnTe, SnTe at 3.2 Å", "on_the_relaxed_bare_face": "each element's outermost atom lies at a depth of 0.0 Å for Te and 0.1 Å for Sn", "note": "The lattice lengths are the unstrained crystal's, and the bare levels the strained film's.", "hse06_gap_eV": null, "r2scan_rvv10_gap_without_spin_orbit_coupling_eV": 0.06, "spin_orbit_coupling_included": true, "bare_ionisation_energy_eV": null, "bare_electron_affinity_eV": null}, "fit": "5 cells of SnTe(100) on 2 of AlTaO₄(001), with [011] along [100], in 100.5 Å² and 262 atoms; the film is strained by +0.5% and −0.4% in the plane and +0.2% along its normal", "values": {"valence_offset_eV": null, "conduction_offset_eV": null, "work_of_separation_J_per_m2": 0.46, "shortest_distance_across_A": 2.4, "interface_dipole_eV": -0.31, "alignment": null}, "standard_errors": {"valence_offset_eV": null, "conduction_offset_eV": null, "interface_dipole_eV": 0.2}, "definitions": {"valence_offset_eV": "The film's valence edge less the substrate's.", "conduction_offset_eV": "The film's conduction edge less the substrate's.", "work_of_separation_J_per_m2": "The energy to part the interface into two relaxed slabs, with the film still strained.", "shortest_distance_across_A": "The shortest distance between an atom of the substrate and one of the film.", "interface_dipole_eV": "How far joining raises the film's levels against the substrate's, from where a common vacuum level puts them.", "standard_errors": "Rough allowances for tied endings, a field in a slab, charge in r²SCAN's bands or a semimetal's gap on the k-mesh. They aren't statistical, and leave out the method's own error."}, "search": ["the learned potential PET-MAD, with D3's dispersion, relaxed 32 placings, and has a work of separation of 0.60 J/m² for this one", "AlTaO₄ ends, before relaxing and in one cell of its face, in O₄, Al₂Ta₂ at 0.8 Å, O₄ at 1.6 Å, O₄ at 2.4 Å", "SnTe ends, before relaxing and in one cell of its face, in SnTe, SnTe at 3.2 Å"], "other_endings": [], "bonding": "shortest distance across 2.40 Å (Sn–O, the film's atom first); contacts within 1.17 times their covalent radii and 0.7 Å of both atoms' shortest: Te–Ta 2.0 per nm² at 3.22–3.49 Å", "structure": {"cell_A": [[4.462, 0.0, 0.0], [0.0, 22.518, 0.0], [0.0, 0.0, 53.76]], "symbols": "O O O O Al Al Ta Ta O O O O O O O O Al Al Ta Ta O O O O O O O O Al Al Ta Ta O O O O O O O O Al Al Ta Ta O O O O O O O O Al Al Ta Ta O O O O O O O O Al Al Ta Ta O O O O O O O O Al Al Ta Ta O O O O O O O O Al Al Ta Ta O O O O O O O O Al Al Ta Ta O O O O O O O O Al Al Ta Ta O O O O O O O O Al Al Ta Ta O O O O O O O O Al Al Ta Ta O O O O O O O O Al Al Ta Ta O O O O O O O O Al Al Ta Ta O O O O O O O O Al Al Ta Ta O O O O O O O O Al Al Ta Ta O O O O Sn Te Sn Te Sn Te Sn Te Sn Te Sn Te Sn Te Sn Te Sn Te Sn Te Sn Te Sn Te Sn Te Sn Te Sn Te Sn Te Sn Te Sn Te Sn Te Sn Te Sn Te Sn Te Sn Te Sn Te Sn Te Sn Te Sn Te Sn Te Sn Te Sn Te Sn Te Sn Te Sn Te Sn Te Sn Te", "substrate_atoms": 192, "positions_from_the_learned_potential_A": [[1.12, 0.55, 7.06], [1.11, 6.17, 7.06], [1.74, 3.4, 6.92], [0.49, 9.03, 6.92], [0.09, 10.5, 7.87], [2.15, 4.87, 7.87], [0.17, 7.49, 7.94], [2.06, 1.86, 7.94], [3.33, 9.18, 8.71], [3.37, 3.55, 8.71], [3.2, 6.27, 8.55], [3.49, 0.64, 8.55], [1.21, 4.95, 9.46], [1.02, 10.58, 9.45], [1.02, 2.08, 9.49], [1.21, 7.71, 9.49], [4.44, 0.71, 10.24], [2.25, 6.34, 10.24], [4.42, 3.76, 10.29], [2.28, 9.39, 10.28], [3.24, 7.72, 11.04], [3.46, 2.09, 11.04], [3.42, 10.65, 11.1], [3.28, 5.02, 11.1], [1.04, 0.65, 11.81], [1.19, 6.28, 11.81], [1.25, 3.51, 11.85], [0.98, 9.14, 11.85], [0.0, 10.53, 12.65], [2.23, 4.9, 12.65], [0.0, 7.52, 12.65], [2.23, 1.89, 12.65], [3.45, 9.15, 13.45], [3.24, 3.52, 13.45], [3.27, 6.27, 13.47], [3.42, 0.64, 13.47], [1.19, 4.99, 14.2], [1.04, 10.62, 14.2], [1.01, 2.11, 14.22], [1.22, 7.74, 14.22], [0.0, 0.73, 15.02], [2.23, 6.36, 15.02], [0.0, 3.74, 15.02], [2.23, 9.36, 15.02], [3.24, 7.74, 15.82], [3.45, 2.11, 15.82], [3.42, 10.62, 15.84], [3.27, 4.99, 15.84], [1.04, 0.64, 16.57], [1.19, 6.27, 16.57], [1.22, 3.52, 16.6], [1.01, 9.15, 16.6], [0.0, 10.53, 17.4], [2.23, 4.9, 17.4], [0.0, 7.52, 17.4], [2.23, 1.89, 17.4], [3.45, 9.15, 18.19], [3.24, 3.52, 18.19], [3.27, 6.27, 18.22], [3.42, 0.64, 18.22], [1.19, 4.99, 18.95], [1.04, 10.62, 18.95], [1.01, 2.11, 18.97], [1.22, 7.74, 18.97], [0.0, 0.73, 19.77], [2.23, 6.36, 19.77], [0.0, 3.74, 19.77], [2.23, 9.36, 19.77], [3.23, 7.74, 20.61], [3.47, 2.11, 20.6], [3.42, 10.61, 20.61], [3.27, 4.99, 20.62], [1.03, 0.61, 21.34], [1.19, 6.25, 21.34], [1.22, 3.53, 21.4], [1.01, 9.16, 21.41], [0.0, 10.54, 22.15], [2.22, 4.93, 22.16], [0.05, 7.51, 22.14], [2.18, 1.88, 22.12], [3.42, 9.18, 22.95], [3.26, 3.55, 22.9], [3.27, 6.31, 22.99], [3.41, 0.66, 22.99], [1.28, 4.99, 23.85], [0.97, 10.62, 23.8], [1.12, 2.09, 23.75], [1.13, 7.71, 23.78], [4.37, 0.76, 24.54], [2.32, 6.37, 24.55], [4.32, 3.76, 24.41], [2.34, 9.41, 24.45], [2.84, 7.84, 25.52], [3.84, 2.24, 25.44], [3.34, 10.7, 25.29], [3.37, 5.05, 25.35], [1.12, 11.8, 7.06], [1.11, 17.43, 7.06], [1.74, 14.65, 6.92], [0.49, 20.28, 6.92], [0.09, 21.76, 7.87], [2.15, 16.13, 7.87], [0.17, 18.74, 7.94], [2.06, 13.11, 7.94], [3.33, 20.44, 8.71], [3.37, 14.81, 8.71], [3.2, 17.53, 8.55], [3.49, 11.9, 8.55], [1.21, 16.21, 9.46], [1.02, 21.84, 9.45], [1.02, 13.34, 9.49], [1.21, 18.97, 9.49], [4.44, 11.97, 10.24], [2.25, 17.6, 10.24], [4.42, 15.02, 10.29], [2.28, 20.64, 10.28], [3.24, 18.98, 11.04], [3.46, 13.35, 11.04], [3.42, 21.91, 11.1], [3.28, 16.28, 11.1], [1.04, 11.91, 11.81], [1.19, 17.54, 11.81], [1.25, 14.77, 11.85], [0.98, 20.4, 11.85], [0.0, 21.79, 12.65], [2.23, 16.16, 12.65], [0.0, 18.78, 12.65], [2.23, 13.15, 12.65], [3.45, 20.41, 13.45], [3.24, 14.78, 13.45], [3.27, 17.53, 13.47], [3.42, 11.9, 13.47], [1.19, 16.25, 14.2], [1.04, 21.88, 14.2], [1.01, 13.37, 14.22], [1.22, 19.0, 14.22], [0.0, 11.99, 15.02], [2.23, 17.62, 15.02], [0.0, 14.99, 15.02], [2.23, 20.62, 15.02], [3.24, 19.0, 15.82], [3.45, 13.37, 15.82], [3.42, 21.88, 15.84], [3.27, 16.25, 15.84], [1.04, 11.9, 16.57], [1.19, 17.53, 16.57], [1.22, 14.78, 16.6], [1.01, 20.41, 16.6], [0.0, 21.79, 17.4], [2.23, 16.16, 17.4], [0.0, 18.78, 17.4], [2.23, 13.15, 17.4], [3.45, 20.41, 18.19], [3.24, 14.78, 18.19], [3.27, 17.53, 18.22], [3.42, 11.9, 18.22], [1.19, 16.25, 18.95], [1.04, 21.88, 18.95], [1.01, 13.37, 18.97], [1.22, 19.0, 18.97], [0.0, 11.99, 19.77], [2.23, 17.62, 19.77], [0.0, 14.99, 19.77], [2.23, 20.62, 19.77], [3.23, 19.0, 20.6], [3.47, 13.38, 20.61], [3.42, 21.87, 20.63], [3.28, 16.24, 20.63], [1.04, 11.89, 21.34], [1.2, 17.5, 21.34], [1.24, 14.8, 21.42], [1.01, 20.43, 21.41], [0.0, 21.81, 22.18], [2.25, 16.16, 22.18], [0.06, 18.77, 22.1], [2.18, 13.16, 22.13], [3.42, 20.45, 22.95], [3.29, 14.82, 23.02], [3.28, 17.56, 22.95], [3.42, 11.93, 22.94], [1.25, 16.25, 23.85], [0.95, 21.87, 23.89], [1.1, 13.35, 23.79], [1.11, 18.99, 23.76], [4.38, 12.0, 24.47], [2.32, 17.65, 24.48], [4.37, 15.02, 24.55], [2.37, 20.62, 24.46], [2.89, 19.07, 25.41], [3.78, 13.37, 25.47], [3.32, 21.95, 25.44], [3.35, 16.36, 25.35], [3.33, 3.74, 46.73], [1.09, 1.46, 46.84], [1.09, 1.47, 43.81], [3.32, 3.71, 43.75], [3.33, 3.72, 40.52], [1.1, 1.47, 40.52], [1.1, 1.47, 37.34], [3.33, 3.72, 37.34], [3.33, 3.72, 34.17], [1.1, 1.47, 34.17], [1.11, 1.45, 30.96], [3.33, 3.69, 31.0], [3.31, 3.71, 27.96], [1.14, 1.4, 27.95], [3.33, 21.75, 46.73], [1.09, 19.47, 46.84], [1.09, 19.48, 43.81], [3.32, 21.72, 43.75], [3.33, 21.73, 40.52], [1.1, 19.48, 40.52], [1.1, 19.48, 37.34], [3.33, 21.73, 37.34], [3.33, 21.73, 34.17], [1.1, 19.48, 34.17], [1.08, 19.51, 30.93], [3.32, 21.72, 31.06], [3.35, 21.84, 27.9], [1.07, 19.55, 27.92], [3.33, 17.25, 46.73], [1.09, 14.97, 46.84], [1.09, 14.98, 43.81], [3.32, 17.22, 43.75], [3.33, 17.23, 40.52], [1.1, 14.98, 40.52], [1.1, 14.98, 37.34], [3.33, 17.23, 37.34], [3.33, 17.23, 34.17], [1.1, 14.98, 34.17], [1.09, 14.96, 30.95], [3.32, 17.23, 30.96], [3.33, 17.38, 27.9], [1.11, 15.03, 27.66], [3.33, 12.74, 46.73], [1.09, 10.46, 46.84], [1.09, 10.48, 43.81], [3.32, 12.72, 43.75], [3.33, 12.72, 40.52], [1.1, 10.47, 40.52], [1.1, 10.47, 37.34], [3.33, 12.72, 37.34], [3.33, 12.72, 34.17], [1.1, 10.47, 34.17], [1.11, 10.46, 30.82], [3.32, 12.71, 30.98], [3.35, 12.89, 27.65], [1.09, 10.32, 27.71], [3.33, 8.24, 46.73], [1.09, 5.96, 46.84], [1.09, 5.97, 43.81], [3.32, 8.21, 43.75], [3.33, 8.22, 40.52], [1.1, 5.97, 40.52], [1.1, 5.97, 37.34], [3.33, 8.22, 37.34], [3.33, 8.22, 34.17], [1.1, 5.97, 34.17], [1.11, 5.99, 30.93], [3.33, 8.2, 31.03], [3.3, 8.14, 27.77], [1.09, 5.84, 27.87]], "relaxed_positions_A": [[1.12, 0.55, 7.06], [1.11, 6.17, 7.06], [1.74, 3.4, 6.92], [0.49, 9.03, 6.92], [0.09, 10.5, 7.87], [2.15, 4.87, 7.87], [0.17, 7.49, 7.94], [2.06, 1.86, 7.94], [3.33, 9.18, 8.71], [3.37, 3.55, 8.71], [3.2, 6.27, 8.55], [3.49, 0.64, 8.55], [1.21, 4.95, 9.46], [1.02, 10.58, 9.45], [1.02, 2.08, 9.49], [1.21, 7.71, 9.49], [4.44, 0.71, 10.24], [2.25, 6.34, 10.24], [4.42, 3.76, 10.29], [2.28, 9.39, 10.28], [3.24, 7.72, 11.04], [3.46, 2.09, 11.04], [3.42, 10.65, 11.1], [3.28, 5.02, 11.1], [1.04, 0.65, 11.81], [1.19, 6.28, 11.81], [1.25, 3.51, 11.85], [0.98, 9.14, 11.85], [0.0, 10.53, 12.65], [2.23, 4.9, 12.65], [0.0, 7.52, 12.65], [2.23, 1.89, 12.65], [3.45, 9.15, 13.45], [3.24, 3.52, 13.45], [3.27, 6.27, 13.47], [3.42, 0.64, 13.47], [1.19, 4.99, 14.2], [1.04, 10.62, 14.2], [1.01, 2.11, 14.22], [1.22, 7.74, 14.22], [0.0, 0.73, 15.02], [2.23, 6.36, 15.02], [0.0, 3.74, 15.02], [2.23, 9.36, 15.02], [3.24, 7.74, 15.82], [3.45, 2.11, 15.82], [3.42, 10.62, 15.84], [3.27, 4.99, 15.84], [1.04, 0.64, 16.57], [1.19, 6.27, 16.57], [1.22, 3.52, 16.6], [1.01, 9.15, 16.6], [0.0, 10.53, 17.4], [2.23, 4.9, 17.4], [0.0, 7.52, 17.4], [2.23, 1.89, 17.4], [3.45, 9.15, 18.19], [3.24, 3.52, 18.19], [3.27, 6.27, 18.22], [3.42, 0.64, 18.22], [1.19, 4.99, 18.95], [1.04, 10.62, 18.95], [1.01, 2.11, 18.97], [1.22, 7.74, 18.97], [0.0, 0.73, 19.77], [2.23, 6.36, 19.77], [0.0, 3.74, 19.77], [2.23, 9.36, 19.77], [3.22, 7.75, 20.57], [3.47, 2.11, 20.56], [3.43, 10.61, 20.59], [3.27, 4.98, 20.6], [1.04, 0.61, 21.32], [1.18, 6.25, 21.32], [1.22, 3.53, 21.37], [1.01, 9.15, 21.37], [0.02, 10.53, 22.15], [2.2, 4.93, 22.16], [0.03, 7.51, 22.16], [2.19, 1.87, 22.13], [3.42, 9.17, 22.93], [3.26, 3.56, 22.87], [3.25, 6.3, 22.97], [3.44, 0.67, 22.96], [1.25, 4.99, 23.81], [1.0, 10.62, 23.76], [1.14, 2.08, 23.72], [1.1, 7.71, 23.76], [4.4, 0.75, 24.54], [2.28, 6.37, 24.56], [4.3, 3.76, 24.42], [2.36, 9.41, 24.5], [2.86, 7.83, 25.46], [3.82, 2.23, 25.38], [3.39, 10.7, 25.25], [3.33, 5.05, 25.31], [1.12, 11.8, 7.06], [1.11, 17.43, 7.06], [1.74, 14.65, 6.92], [0.49, 20.28, 6.92], [0.09, 21.76, 7.87], [2.15, 16.13, 7.87], [0.17, 18.74, 7.94], [2.06, 13.11, 7.94], [3.33, 20.44, 8.71], [3.37, 14.81, 8.71], [3.2, 17.53, 8.55], [3.49, 11.9, 8.55], [1.21, 16.21, 9.46], [1.02, 21.84, 9.45], [1.02, 13.34, 9.49], [1.21, 18.97, 9.49], [4.44, 11.97, 10.24], [2.25, 17.6, 10.24], [4.42, 15.02, 10.29], [2.28, 20.64, 10.28], [3.24, 18.98, 11.04], [3.46, 13.35, 11.04], [3.42, 21.91, 11.1], [3.28, 16.28, 11.1], [1.04, 11.91, 11.81], [1.19, 17.54, 11.81], [1.25, 14.77, 11.85], [0.98, 20.4, 11.85], [0.0, 21.79, 12.65], [2.23, 16.16, 12.65], [0.0, 18.78, 12.65], [2.23, 13.15, 12.65], [3.45, 20.41, 13.45], [3.24, 14.78, 13.45], [3.27, 17.53, 13.47], [3.42, 11.9, 13.47], [1.19, 16.25, 14.2], [1.04, 21.88, 14.2], [1.01, 13.37, 14.22], [1.22, 19.0, 14.22], [0.0, 11.99, 15.02], [2.23, 17.62, 15.02], [0.0, 14.99, 15.02], [2.23, 20.62, 15.02], [3.24, 19.0, 15.82], [3.45, 13.37, 15.82], [3.42, 21.88, 15.84], [3.27, 16.25, 15.84], [1.04, 11.9, 16.57], [1.19, 17.53, 16.57], [1.22, 14.78, 16.6], [1.01, 20.41, 16.6], [0.0, 21.79, 17.4], [2.23, 16.16, 17.4], [0.0, 18.78, 17.4], [2.23, 13.15, 17.4], [3.45, 20.41, 18.19], [3.24, 14.78, 18.19], [3.27, 17.53, 18.22], [3.42, 11.9, 18.22], [1.19, 16.25, 18.95], [1.04, 21.88, 18.95], [1.01, 13.37, 18.97], [1.22, 19.0, 18.97], [0.0, 11.99, 19.77], [2.23, 17.62, 19.77], [0.0, 14.99, 19.77], [2.23, 20.62, 19.77], [3.22, 19.01, 20.56], [3.47, 13.39, 20.57], [3.42, 21.87, 20.6], [3.27, 16.24, 20.6], [1.06, 11.89, 21.32], [1.19, 17.5, 21.32], [1.23, 14.79, 21.37], [1.01, 20.42, 21.37], [0.02, 21.8, 22.18], [2.23, 16.14, 22.18], [0.04, 18.76, 22.12], [2.2, 13.15, 22.16], [3.42, 20.45, 22.91], [3.28, 14.8, 22.98], [3.25, 17.56, 22.92], [3.45, 11.93, 22.91], [1.23, 16.25, 23.81], [0.98, 21.87, 23.84], [1.13, 13.34, 23.76], [1.09, 18.98, 23.72], [4.42, 11.99, 24.46], [2.28, 17.64, 24.47], [4.35, 15.02, 24.59], [2.39, 20.63, 24.47], [2.9, 19.06, 25.36], [3.76, 13.37, 25.41], [3.35, 21.95, 25.36], [3.31, 16.36, 25.3], [3.33, 3.71, 46.74], [1.09, 1.43, 46.84], [1.09, 1.44, 43.82], [3.32, 3.68, 43.75], [3.33, 3.69, 40.52], [1.1, 1.44, 40.52], [1.1, 1.44, 37.34], [3.33, 3.69, 37.34], [3.33, 3.69, 34.17], [1.1, 1.44, 34.17], [1.11, 1.46, 30.97], [3.33, 3.69, 31.02], [3.31, 3.71, 28.03], [1.14, 1.39, 27.92], [3.33, 21.72, 46.74], [1.09, 19.44, 46.84], [1.09, 19.46, 43.82], [3.32, 21.7, 43.75], [3.33, 21.7, 40.52], [1.1, 19.45, 40.52], [1.1, 19.45, 37.34], [3.33, 21.7, 37.34], [3.33, 21.7, 34.17], [1.1, 19.45, 34.17], [1.08, 19.49, 30.96], [3.33, 21.7, 31.07], [3.35, 21.83, 28.06], [1.06, 19.55, 27.9], [3.33, 17.22, 46.74], [1.09, 14.94, 46.84], [1.09, 14.95, 43.82], [3.32, 17.19, 43.75], [3.33, 17.2, 40.52], [1.1, 14.95, 40.52], [1.1, 14.95, 37.34], [3.33, 17.2, 37.34], [3.33, 17.2, 34.17], [1.1, 14.95, 34.17], [1.08, 14.94, 31.02], [3.32, 17.19, 30.98], [3.32, 17.41, 27.97], [1.09, 15.03, 27.57], [3.33, 12.72, 46.74], [1.09, 10.44, 46.84], [1.09, 10.45, 43.82], [3.32, 12.69, 43.75], [3.33, 12.7, 40.52], [1.1, 10.44, 40.52], [1.1, 10.44, 37.34], [3.33, 12.7, 37.34], [3.33, 12.7, 34.17], [1.1, 10.44, 34.17], [1.12, 10.46, 30.88], [3.33, 12.7, 30.95], [3.32, 12.86, 27.71], [1.12, 10.32, 27.63], [3.33, 8.21, 46.74], [1.09, 5.93, 46.84], [1.09, 5.95, 43.82], [3.32, 8.18, 43.75], [3.33, 8.19, 40.52], [1.1, 5.94, 40.52], [1.1, 5.94, 37.34], [3.33, 8.19, 37.34], [3.33, 8.19, 34.17], [1.1, 5.94, 34.17], [1.11, 5.99, 30.94], [3.33, 8.2, 31.02], [3.33, 8.15, 27.87], [1.1, 5.85, 27.83]], "largest_force_eV_per_A": 0.024}, "notes_on_the_results": {"warnings": ["Over the whole zone, and with spin–orbit coupling, HSE06 leaves SnTe next to no gap, so it has no band edges to line up."], "why_null": "Values of hse06_gap_eV, bare_ionisation_energy_eV, bare_electron_affinity_eV, valence_offset_eV, conduction_offset_eV and alignment that aren't known to be sound are left out."}, "run_times": ["structure search with the learned potential PET-MAD and D3 (262 atoms): 581 s on 16 vCPUs (AMD EPYC).", "r²SCAN+rVV10 potentials and edges of a bulk crystal in our DFT code, 2 runs (2 to 24 atoms): 4 to 7 s each on 16 vCPUs (AMD EPYC).", "HSE06 band edges of a bulk crystal in our DFT code (24 atoms): 12 s on 60 vCPUs (AMD EPYC).", "HSE06 band edges of a bulk crystal in our DFT code (2 atoms): 4 s on 16 vCPUs (AMD EPYC).", "r²SCAN+rVV10 relaxation of a slab in our DFT code, 3 runs (70 to 262 atoms): 82 to 2,521 s each on 16 vCPUs (Intel Xeon).", "r²SCAN+rVV10 single point of a slab in our DFT code (262 atoms): 407 s on 60 vCPUs (Intel Xeon).", "r²SCAN+rVV10 single point of a slab in our DFT code, 2 runs (70 to 192 atoms): 105 to 324 s each on 16 vCPUs (Intel Xeon).", "HSE06 band edges of AlTaO₄, at listed points and over the zone, in our DFT code (24 atoms): 16 s on 16 vCPUs (AMD EPYC).", "HSE06 band edges of SnTe, at listed points and over the zone, in our DFT code (2 atoms): 7 s on 16 vCPUs (AMD EPYC).", "HSE06 band edges of SnTe over the zone, without and with spin–orbit coupling, each started from r²SCAN, in our DFT code (2 atoms): 16 s on 16 vCPUs (Intel Xeon)."]}